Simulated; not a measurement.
{"formula": "LaPd5InP2", "space_group": "P4/mmm", "property": "Bader charges", "method": {"name": "r²SCAN, with Bader's analysis of the density", "program": "our DFT code", "known_error": "In our tests on over 100 crystals, our DFT code's and VASP's mean charges of an element differed by 0.01 e in the median, and by about 0.3 e at most, in perchlorates, where our DFT code's match a calculation with all the electrons."}, "notes": ["A Bader charge is not an oxidation state: in a salt it's usually smaller, and in an alloy it also counts how the atoms share the space.", "Our own script averages the atoms' charges, and gives any maximum of the density on a bond between two like atoms of a non-metal or metalloid to those atoms.", "Electrons between the atoms, as in an electride, count as an atom's unless the density has a maximum there."], "structure": {"cell": {"a": 4.185, "c": 8.65}, "sites": [["La", "1a", 0, 0, 0], ["Pd", "1d", 0.5, 0.5, 0.5], ["Pd", "4i", 0, 0.5, 0.2764], ["In", "1b", 0, 0, 0.5], ["P", "2h", 0.5, 0.5, 0.1347]], "relaxed_in": "r²SCAN", "starting_structure": "a guess, made by putting other elements into another crystal's structure, and relaxing or resizing it with learned potentials"}, "values": {"mean_charges_e": {"La": 1.66, "Pd": -0.3, "In": 0.76, "P": -0.46}, "mean_basin_volumes_Å3": {"La": 19.4, "Pd": 16.9, "In": 15.7, "P": 16.0}}, "ground_state": {"method": "r²SCAN", "program": "our DFT code", "energy_above_hull_meV_per_atom": 20, "magnetic_order": "none"}, "run_times": {"this_property": ["Our DFT code, r²SCAN single point with Bader charges (9 atoms, 576 k-points): 26 s on 4 vCPUs (AMD EPYC)."]}}